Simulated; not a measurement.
{"formula": "MgSb2Se4", "space_group": "C2/m", "property": "phonon spectrum", "method": {"name": "harmonic phonons by finite displacements in r²SCAN+rVV10", "program": "The DFT code for the forces and phonopy 4.13 for the interpolation, with our own scripts for the force constants and sums", "known_error": "In our tests of r²SCAN on insulators without moments, the highest optical frequency at Γ, without any longitudinal shift, was typically 1.3% from the measured one (91 crystals) and the entropy at 298 K 1.2% (62), with nine in ten within about 6 and 4%, but one soft polar mode was 30% too low."}, "notes": ["The force constants are from frozen waves at 6 distinct wavevectors, on a superlattice that is at least 7 Å across.", "The LO–TO splitting is from Born charges and ε∞ found by perturbation theory with r²SCAN.", "The optical frequencies at Γ are without the shift of the longitudinal modes.", "The sums over the modes are given whether or not the crystal survives to each temperature, and leave out anharmonicity and thermal expansion.", "An instability between the calculated wavevectors could be missed, as could a weak one to a uniform strain.", "The Debye temperature is that of a Debye spectrum with the same mean frequency, and can lie far from the usual one, which rests on the sound waves.", "The dispersion's lines are in the reciprocal axes of the conventional cell, and run from Γ up to the wave that doubles the primitive cell. A point with * is interpolated, which is least sure for the lowest branches, and can make a real mode imaginary. At ζ = 0 the longitudinal modes have their shift for that direction. On a superlattice under 10 Å across, a low mode with * can be off by half or more, as one was in our test of HfVGe. Here the interpolation may well make the lowest modes too soft.", "Wavevectors q are in the reciprocal axes of the conventional cell.", "The values leave out spin–orbit coupling.", "The remaining notes are on the crystal's structure and ground state.", "Without spin–orbit coupling, a narrow gap in r²SCAN+rVV10 of a compound of Sb, Te, Hg or Tl can be too wide as well as too narrow."], "caution": "Some of these results are doubtful; see the notes after them.", "structure": {"cell": {"a": 13.222, "b": 3.961, "c": 7.781, "beta": 103.13}, "sites": [["Mg", "2a", 0, 0, 0], ["Sb", "4i", 0.2646, 0, 0.7604], ["Se", "4i", 0.1194, 0, 0.3365], ["Se", "4i", 0.3784, 0, 0.0831]], "relaxed_in": "r²SCAN+rVV10", "starting_structure": "a guess, made by putting other elements into another crystal's structure, and relaxing or resizing it with learned potentials"}, "values": {"has_imaginary_modes": null, "highest_frequency_cm-1": 279, "optical_frequencies_at_gamma_cm-1": [56, 60, 81, 86, 86, 101, 108, 132, 136, 142, 156, 183, 192, 194, 203, 221, 228, 248], "highest_longitudinal_frequency_at_gamma_cm-1": 278, "frequencies_at_zone_boundary_cm-1": {"q = (0, 0, 1/2)": [9, 11, 49, 53, 64, 66, 85, 87, 110, 117, 129, 130, 143, 157, 183, 190, 203, 204, 221, 245, 252], "q = (1, 0, 1/2)": [15, 46, 48, 49, 65, 71, 88, 89, 96, 109, 128, 134, 137, 157, 181, 190, 205, 214, 224, 237, 262], "q = (1, 0, 0)": [34, 39, 44, 52, 68, 77, 87, 89, 97, 110, 123, 135, 135, 160, 179, 180, 192, 222, 224, 245, 276], "q = (1/2, 1/2, 1/2)": [59, 62, 62, 72, 80, 82, 91, 101, 119, 124, 133, 140, 152, 154, 163, 170, 193, 202, 210, 234, 252], "q = (1/2, 1/2, 0)": [61, 62, 63, 76, 79, 84, 89, 102, 116, 124, 131, 139, 151, 155, 163, 176, 192, 200, 212, 233, 252]}, "dispersion_cm-1": {"(ζ, 0, 0)": {"ζ = 0": [0, 0, 0, 56, 60, 84, 86, 86, 101, 108, 132, 137, 142, 156, 185, 194, 203, 219, 221, 229, 279], "ζ = 1/4*": [13, 15, 19, 55, 60, 83, 86, 86, 102, 108, 131, 135, 142, 157, 185, 193, 199, 220, 221, 232, 278], "ζ = 1/2*": [23, 29, 34, 54, 60, 82, 86, 86, 105, 105, 130, 131, 141, 159, 182, 189, 194, 221, 222, 238, 277], "ζ = 3/4*": [31, 39, 40, 53, 64, 79, 86, 87, 101, 108, 125, 132, 138, 159, 180, 183, 193, 222, 224, 244, 276], "ζ = 1": [34, 39, 44, 52, 68, 77, 87, 89, 97, 110, 123, 135, 135, 160, 179, 180, 192, 222, 224, 245, 276]}, "(0, ζ, 0)": {"ζ = 0": [0, 0, 0, 56, 60, 81, 86, 99, 101, 108, 136, 142, 156, 177, 183, 192, 194, 203, 228, 248, 253], "ζ = 1/4*": [20, 42, 53, 70, 78, 89, 90, 98, 117, 120, 126, 145, 147, 170, 173, 181, 196, 199, 222, 234, 255], "ζ = 1/2*": [61, 62, 66, 72, 81, 85, 87, 102, 115, 125, 130, 142, 146, 158, 166, 170, 197, 198, 212, 233, 251], "ζ = 3/4*": [40, 40, 64, 67, 77, 79, 87, 109, 118, 119, 128, 146, 155, 157, 170, 175, 191, 203, 224, 244, 245], "ζ = 1": [34, 39, 44, 52, 68, 77, 87, 89, 97, 110, 123, 135, 135, 160, 179, 180, 192, 222, 224, 245, 276]}, "(0, 0, ζ)": {"ζ = 0": [0, 0, 0, 56, 60, 86, 86, 94, 101, 108, 132, 136, 142, 156, 184, 194, 200, 203, 221, 248, 254], "ζ = 1/8*": [3, 3, 16, 55, 61, 84, 86, 92, 103, 109, 132, 136, 142, 156, 184, 193, 200, 203, 221, 248, 254], "ζ = 1/4*": [6, 7, 30, 54, 62, 79, 85, 90, 108, 109, 131, 133, 142, 156, 183, 192, 201, 203, 221, 247, 253], "ζ = 3/8*": [8, 10, 42, 53, 63, 71, 85, 88, 109, 114, 130, 130, 143, 157, 183, 191, 202, 204, 221, 246, 253], "ζ = 1/2": [9, 11, 49, 53, 64, 66, 85, 87, 110, 117, 129, 130, 143, 157, 183, 190, 203, 204, 221, 245, 252]}}, "density_of_states": {"bin_width_cm-1": 20, "percent_of_modes": [1, 4, 8, 12, 10, 9, 10, 11, 8, 9, 6, 7, 5, 1]}, "mean_frequency_cm-1": 134, "mean_frequency_by_element_cm-1": {"Mg": 211, "Sb": 108, "Se": 128}, "debye_temperature_of_the_mean_frequency_K": 257, "widest_gap_cm-1": 0, "zero_point_energy_meV_per_atom": 24.9, "vibrational_free_energy_meV_per_atom": {"50 K": 24, "100 K": 18, "200 K": -7, "298 K": -43, "600 K": -198, "1000 K": -463}, "vibrational_entropy_J_per_K_mol_atoms": {"50 K": 6.4, "100 K": 16.2, "200 K": 30.6, "298 K": 40.0, "600 K": 57.0, "1000 K": 69.7}, "isochoric_heat_capacity_J_per_K_mol_atoms": {"50 K": 10.1, "100 K": 18.1, "200 K": 22.8, "298 K": 23.9, "600 K": 24.7, "1000 K": 24.8}, "isochoric_specific_heat_at_298_K_J_per_g_K": 0.287, "mean_on_site_force_constant_N_per_m": {"Mg": 68, "Sb": 111, "Se": 88}, "rms_displacement_along_one_axis_at_298_K_Å": null, "rms_displacement_along_one_axis_at_0_K_Å": null, "rms_displacement_by_axis_at_298_K_Å": null}, "ground_state": {"method": "r²SCAN+rVV10", "program": "dft", "energy_above_hull_meV_per_atom": 9, "magnetic_order": "none"}, "notes_on_the_results": {"notes": ["No mode is imaginary at the wavevectors that were calculated. Between them the interpolation dips to 12i cm⁻¹ in a few modes, which is probably its own error. Calculated directly at q = (1/8, 1/8, 0), where it gave 9i, the lowest mode is 14 cm⁻¹.", "The zone's boundary is listed only where a wave doubles the cell. The softest mode there has 58% of its kinetic energy on Se and 38% on Sb, and moves the atoms mostly along b.", "The spectrum has no gap wider than 6 cm⁻¹.", "The displacements are unsettled and may be far off, and the sums at 50 to 200 K are less sure than the rest, since they rest on the longest waves, which the interpolation makes too soft.", "A mode at Γ or on the zone's boundary is too soft, beside the calculation's noise, to be sure of its frequency or that it's real."]}, "run_times": {"this_property": ["r²SCAN+rVV10 single point, 18 runs (7 atoms): from 22 s to 32 s (both of those: 128 k-points) on 4 vCPUs (AMD EPYC), summing to 8.1 min.", "r²SCAN+rVV10 single point, 59 runs: from 10 s (14 atoms, 64 k-points) to 74 s (56 atoms, 20 k-points) on 16 vCPUs (AMD EPYC), summing to 23 min.", "r²SCAN DFPT permittivity and Born charges with their ground state (7 atoms, 120 k-points, further k-points of its own for the field's response): 34 s on 16 vCPUs (AMD EPYC).", "phonopy, phonon spectrum and thermal properties from given force constants (7 atoms): 3 s on 4 vCPUs (AMD EPYC).", "phonopy, phonon density of states from given force constants (7 atoms): 3 s on 4 vCPUs (AMD EPYC).", "phonopy, phonon dispersion from given force constants (7 atoms): 2 s on 4 vCPUs (AMD EPYC).", "Together these used 6.8 vCPU-hours."]}}